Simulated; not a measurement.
{"formula": "V5Ru6Zn", "space_group": "Cmmm", "property": "magnetic ordering temperature, exchange couplings and magnons", "method": {"name": "r²SCAN linear response, with a classical Monte Carlo", "program": "The DFT code and UppASD 6.0.2"}, "notes": ["The spins are turned slightly, with all the electrons free to relax, and the energy is mapped on E = −Σ J e·e over pairs of unit vectors, so a positive J favours parallel spins.", "The Curie–Weiss temperature is much rougher than an ordering temperature, and can have the wrong sign where couplings compete.", "A coupling's neighbours are the number of such pairs that an atom of its first site has, on average.", "An element's sites are numbered as they come in the structure.", "The remaining notes are on the crystal's structure and ground state.", "r²SCAN can give a metal moments that are too large, or that the real one lacks, and can choose the wrong order."], "caution": "Some of these results are doubtful; see the notes after them.", "values": {"curie_temperature_K": 138, "mean_field_temperature_K": 213, "curie_weiss_temperature_K": 202, "model_keeps_the_order": true, "magnon_bandwidth_meV": 360, "spin_wave_stiffness_meV_Å2": 833, "exchange_stiffness_pJ_per_m": 4.6, "mean_spins_with_what_they_induce_μB": {"V1": 0.26, "V2": 0.77, "V3": 0.38}, "chief_couplings": [{"pair": "V2–V2", "distance_Å": 2.93, "neighbours": 2, "J_meV": 21.1}, {"pair": "V2–V2", "distance_Å": 5.99, "neighbours": 2, "J_meV": -2.0}, {"pair": "V2–V2", "distance_Å": 6.67, "neighbours": 4, "J_meV": -1.1}, {"pair": "V2–V2", "distance_Å": 6.67, "neighbours": 4, "J_meV": -0.6}, {"pair": "V2–V3", "distance_Å": 3.0, "neighbours": 2, "J_meV": 6.6}, {"pair": "V2–V3", "distance_Å": 4.24, "neighbours": 4, "J_meV": -0.6}, {"pair": "V2–V3", "distance_Å": 5.16, "neighbours": 4, "J_meV": 1.7}, {"pair": "V2–V3", "distance_Å": 5.16, "neighbours": 2, "J_meV": 0.4}, {"pair": "V1–V2", "distance_Å": 3.01, "neighbours": 4, "J_meV": 6.2}, {"pair": "V1–V2", "distance_Å": 4.19, "neighbours": 2, "J_meV": 0.6}, {"pair": "V3–V3", "distance_Å": 3.08, "neighbours": 2, "J_meV": 0.23}, {"pair": "V3–V3", "distance_Å": 4.09, "neighbours": 1, "J_meV": 0.25}]}, "structure": {"cell": {"a": 4.21, "b": 12.673, "c": 5.989}, "sites": [["V", "2a", 0, 0, 0], ["V", "4i", 0, 0.3303, 0], ["V", "4j", 0, 0.3386, 0.5], ["Ru", "4l", 0, 0.5, 0.2466], ["Ru", "8n", 0, 0.1683, 0.2524], ["Zn", "2d", 0, 0, 0.5]], "relaxed_in": "r²SCAN", "starting_structure": "a guess, made by putting other elements into another crystal's structure, and relaxing or resizing it with learned potentials"}, "ground_state": {"method": "r²SCAN", "program": "dft", "energy_above_hull_meV_per_atom": 14, "magnetic_order": "ferromagnetic"}, "notes_on_the_results": {"notes": ["In this calculation it is a metal. The spins of V3 are given the atoms' own moments, by Hirshfeld's partitioning, since the DFT code's figure for the moment that turns with each is much smaller, or of the other sign. The magnons depend on that choice, and are rough.", "All of one atom's couplings add up to: V1 +31.0, V2 +71.6, V3 +28.2 meV. The model fades them out between 12 and 24 Å, and each sum is of the faded ones, though the chief couplings are given whole.", "In the model this order is stable against every small turn, so no spiral, canting or other order lies lower.", "Moments this small change their size as they turn, which the model leaves out, so the temperatures may be wrong by a factor of two or more. Couplings that oppose this order cancel 33% of those that favour it. The Monte Carlo's figure is sensitive to errors in that share.", "The magnons are from linear spin-wave theory without anisotropy. Their stiffness is the geometric mean of three principal values that run from 570 to 1100 meV Å². The stiffness is for the crystal's own net moment, which is 0.86 times the sum of the model's spins. The higher magnons would be broadened by the electrons' spin flips. The model holds these small moments at a fixed size, so its magnons may be far off.", "The response is on a k-mesh of 576 points, with a smearing of 0.1 eV.", "A metal's distant couplings converge slowly. In our test on 142 metals of up to 16 atoms, by the force theorem, a k-mesh 1.5 times as fine, with the couplings faded out by 36 Å, changed the mean-field temperature by a median 1%. It changed those stiffnesses and magnon speeds that we would give as values by a median 3%, and one in ten by over 14%, and it reversed the order's stability against small turns in 9 of the metals."]}, "run_times": {"this_property": ["r²SCAN single point (12 atoms, 120 k-points, spin-polarised, light settings): 16 s on 4 vCPUs (AMD EPYC).", "r²SCAN single point with exchange couplings (12 atoms, 576 k-points, spin-polarised): 7.7 min on 16 vCPUs (Intel Xeon).", "UppASD, classical Heisenberg Monte Carlo temperature scan with the model's ground state and spin waves (5 spins and 4,396 couplings per cell, supercells of some thousands of spins): 6.1 min on 4 vCPUs (AMD EPYC).", "Together these used 2.5 vCPU-hours."]}}